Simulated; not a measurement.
{"formula": "Mo3IrB3", "space_group": "Cmcm", "property": "orbital make-up of the electronic states", "method": {"name": "r²SCAN, with Löwdin's projections of the states", "program": "our DFT code", "known_error": "In our tests on 61 crystals, our DFT code and VASP agreed within 0.05 eV on a centre and 1 point on a share nine times in ten, but another choice of orbitals often changes a share by 10 to 60% of itself, and typically moves a centre by 0.1 eV, or by 0.3 for an early metal's d and 0.7 for a metal's p."}, "notes": ["Our DFT code projects the states on free atoms' orbitals, made orthogonal by Löwdin's method, and our own script averages over energy, so counts and shares are approximate.", "A shell's centre is the mean energy of the middle 80% of its filled states, over all its element's atoms, and its marks are the means around their 10% and 90% points. Its count includes its share of the bonds, so a formally empty shell has one too.", "Energies are from the Fermi level, and states are counted down to −12 eV, or −17 for Mo 4d and B 2p. A shell may have gaps between its marks, so its centre is a mean and needn't be a level. Weight in a distant band can pull a mark far out, and the centre too.", "Densities of states are of both spins, and are converged to about 5%, except beside narrow peaks and in dips. Those at the Fermi level are averaged over about 0.1 eV, so beside a steep edge they take in its tail.", "The rest of the states lies in shells that aren't named, such as most elements' outer s, or in no orbital, as between the atoms. Most metals' empty p shells aren't projected on, so their neighbours' counts and shares take in part of that weight.", "These states are calculated without spin–orbit coupling, which would split Ir 5d."], "values": {"filled_shells": {"Mo 4d": {"electrons_per_atom": 5.1, "centre_eV": -3.45, "lower_mark_eV": -7.3, "upper_mark_eV": -0.7}, "Ir 5d": {"electrons_per_atom": 7.8, "centre_eV": -4.2, "lower_mark_eV": -7.1, "upper_mark_eV": -0.9}, "B 2p": {"electrons_per_atom": 2.5, "centre_eV": -5.22, "lower_mark_eV": -8.9, "upper_mark_eV": -2.2}}, "states_at_the_fermi_level_per_eV_per_atom": 0.51, "mean_states_per_eV_per_atom_in_ranges_from_the_fermi_level": {"−1.5 to 0 eV": 0.47, "−0.3 to 0 eV": 0.55, "0 to 0.3 eV": 0.41, "0 to 1.5 eV": 0.53}, "shares_at_the_fermi_level_percent": {"Mo 4d": 71, "Ir 5d": 18, "B 2p": 8, "the rest": 4}, "states_at_the_fermi_level_per_eV_per_atom_of_its_element": {"Mo 4d": 0.85, "Ir 5d": 0.63, "B 2p": 0.094}}, "structure": {"cell": {"a": 3.198, "b": 8.662, "c": 11.14}, "sites": [["Mo", "4c", 0, 0.0005, 0.25], ["Mo", "8f", 0, 0.2842, 0.6151], ["Ir", "4a", 0, 0, 0], ["B", "4c", 0, 0.2941, 0.25], ["B", "8f", 0, 0.4084, 0.1118]], "relaxed_in": "r²SCAN", "starting_structure": "a guess, made by putting other elements into another crystal's structure, and relaxing or resizing it with learned potentials"}, "ground_state": {"method": "r²SCAN", "program": "our DFT code", "energy_above_hull_meV_per_atom": 49, "magnetic_order": "none"}, "notes_on_the_results": {"notes": ["Within 1.5 eV of the Fermi level the density of states, per eV and atom and averaged over about 0.1 eV, is highest (0.85) at the upper end of that range. Within 1.5 eV of the Fermi level it is lowest (0.28) at −1.20 eV."]}, "run_times": {"this_property": ["Our DFT code, r²SCAN single point with density of states (14 atoms, 576 k-points, 2,904-point k-mesh for the density of states): 44 s on 16 vCPUs (AMD EPYC)."]}}